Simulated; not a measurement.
{"property": "local vibrational modes of a defect", "host": "hexagonal La₂O₃", "formula": "La2O3", "defect": "Hf on a site of La paired with N on a site of O", "symbol": "Hf_La–N_O", "charge": "-2", "space_group_of_the_host": "P-3m1", "series": ["Local modes of N on a site of O paired with another defect, in hexagonal La₂O₃", "Local modes of Hf_La–N_O in hexagonal La₂O₃, by charge", "Local modes of Hf_La–N_O(-2) across hosts"], "method": "Every value is calculated by DFT, and not measured, in the plane-wave PAW program VASP 6.6.1, and is in the meta-GGA r²SCAN unless it's under another method's name. The cell has 70 sites, on the lattice of r²SCAN in our DFT code, with one mean-value k-point, a cutoff of 500 eV and the PAW files Hf_sv_GW, La_GW, N_GW_new and O_GW_new. Its charge has a uniform background, and its forces no correction for that. Each run began with a rough one in PBEsol, from neutral atoms, whose mismatch in charge can set off a BRMIX warning there. The form and spin that it starts from were the lowest at this charge in HSE06, in a search of many sites, shapes and spins in our DFT code, on an earlier build, in which this charge is stable for some Fermi levels. That leaves out states whose carrier spreads into the host's bands. Such a search misses a lower form in about 4% of cases. r²SCAN relaxed that start, and moved the light atom (N#1) by ±0.02 Å along three axes. The other force constants began as the perfect supercell's in r²SCAN, with guessed springs for new bonds. Those that a local mode needs were then calculated, by further moves along it, until at least 95% of it lay along calculated moves. That analysis is by our own code. To compare methods, the screened hybrid HSE06 and the GGAs PBEsol and RPBE were each set to relax the defect in that cell, and to move it there along the highest of those modes, up to three (only the highest of a degenerate set), allowing for a small change in their shape. All keep that one lattice. Each method's own would change its values. There is no dispersion term, spin–orbit coupling, temperature or zero-point expansion of the lattice.", "lab_check": "For modes of heavier atoms, r²SCAN passed a check against 45 measured lines in semiconductors, with none in an oxide. It found no mode for one. Its harmonic values of the rest were 2.0% off on average and 9% at worst, and its changes between defects in one host were 8% off, with the right sign in 269 of the 270 that were over 3%. HSE06 was about 2% off, and PBEsol and RPBE 3 to 4% too low. Over both H and heavier atoms, 45 isotope shifts were 4.6% off. Most of the measured lines were read in abstracts, reviews and tables, and no mode in a gap of the host's bands was among them.", "known_error": "In 95 defects in oxides, nitrides and other crystals with wide gaps, a cell of about twice this size changed local modes by 0.5% on average and 2.6% at most, but for one that relaxed otherwise. A 2×2×2 k-mesh changed those of about 120 defects by 0.2% on average and 3% at most. Harder PAW files at 950 eV changed 115 defects' modes by 0.5% on average and 7% at most. Moving every atom changed three defects' by at most 0.2%. A mode near a band's edge can count as local in one cell and not in another, and one can be missed if it's weakly localised, above all in a gap, or if it lies mostly on a displaced neighbour. Under 1,000 cm⁻¹ HSE06's values, which come from its forces, are now and then rough. ", "definitions": "A local mode here lies outside the perfect crystal's phonon bands (over 1% above their top, or in a gap and 2.5% clear of them), and has at least 30% of its kinetic energy on the light atoms and their neighbours. The defect's other atoms may have modes of their own, which are given apart, and only where they were calculated and lie over 2% above the bands. The point group is that of the atoms within about 3 Å of the defect, to 0.05 Å. Modes that it makes degenerate are given as one, at their mean, since the cell's shape and its k-points can split them, and can lower the point group too. Wavenumbers are harmonic unless they're called anharmonic, and are for each element's commonest isotope. Whether a mode shows in infrared absorption or Raman scattering isn't calculated. A light atom's force constants and own wavenumbers are with every other atom held, along its three principal axes, and aren't lines of a spectrum. Its quartiles are those of the wavenumbers among which its kinetic energy along that axis is shared once all atoms move. Inside the host's bands these are rough, since they rest mostly on the perfect crystal's force constants, and are no sharp lines. A small v is a vacancy.", "structure_in_r²SCAN": {"shape": "One Hf lies 0.45 Å from a 7-fold site of La, with 1 N at 2.02 Å and 4 O at 2.07 to 2.18 Å. One N lies 0.56 Å from a 4-fold site of O, with 1 Hf at 2.02 Å, 3 La at 2.42 to 2.63 Å and 2 O at 2.84 to 3.11 Å. Those two atoms are 2.02 Å apart. Of the host's other atoms, these have drawn apart: La–O from 2.73 to 3.57 Å.", "point_group": "C1, but within 0.15 Å of Cs", "atoms_Å": {"N#1": "0.000 0.000 0.000", "Hf#2": "0.026 2.017 0.010", "La#3": "-1.843 -1.535 0.326", "La#4": "1.881 -1.516 0.357", "La#5": "0.001 -0.453 -2.588", "O#6": "0.037 1.947 -2.064", "O#7": "0.008 3.496 1.607", "O#8": "-1.853 2.808 -0.348", "O#9": "1.927 2.776 -0.280"}, "largest_force_left_eV/Å": 0.003}, "electrons_in_r²SCAN": {"net_spin_μB": 0, "least_gap_within_one_spin_at_the_k_point_eV": 0.62, "energies_of_other_net_spins_above_it_unrelaxed_eV": {"2 μB": 0.57}}, "top_of_the_host's_phonon_bands_in_r²SCAN": "552 cm⁻¹, from the force constants of a perfect cell of 120 sites. Those lack the long-range field of the longest longitudinal optical waves, which may lie higher, or in a gap. Without that field a gap among the optical bands can also close, and a mode in it then isn't listed.", "local_modes": [{"r²SCAN_wavenumber_cm⁻¹": 699, "degeneracy": 1, "lies": "27% above the host's phonon bands", "motion": "It mainly stretches Hf#2–N#1.", "shares_of_its_kinetic_energy": {"N#1": 0.71, "O#8": 0.08, "O#6": 0.07, "O#9": 0.07, "O#7": 0.04}, "moves_for_a_longest_of_1": {"N#1": "-0.02 -1.00 0.09", "O#6": "0.01 0.05 -0.30", "O#7": "0.00 0.12 0.17", "O#8": "-0.29 0.11 -0.04", "O#9": "0.29 0.10 -0.04"}, "changes_of_bonds_with_those_moves": {"N#1–Hf#2": 1.03, "N#1–La#3": -0.67, "N#1–La#4": -0.63, "N#1–O#6": 1.0}, "direction_of_N#1's_move": "85° from the c axis", "isotopes_in_r²SCAN": [{"change": "¹⁵N in place of ¹⁴N at N#1", "wavenumber_cm⁻¹": 683, "shift_cm⁻¹": -16.2}], "by_method_cm⁻¹": {"r²SCAN": 699, "HSE06": 712, "PBEsol": 666, "RPBE": 675}, "methods'_range_as_%_of_their_mean": 6.6}, {"r²SCAN_wavenumber_cm⁻¹": 568, "degeneracy": 1, "lies": "3% above the host's phonon bands, but so near them that the longest longitudinal optical waves, which the cell lacks, may reach it", "motion": "It mainly stretches Hf#2–N#1.", "shares_of_its_kinetic_energy": {"O#9": 0.27, "N#1": 0.17, "O#8": 0.17, "O#6": 0.12, "Hf#2": 0.04}, "moves_for_a_longest_of_1": {"N#1": "-0.03 -0.82 0.17", "Hf#2": "0.02 0.10 -0.05", "O#6": "-0.07 -0.03 0.65", "O#7": "0.00 -0.18 -0.14", "O#8": "0.72 -0.28 0.11", "O#9": "-0.94 -0.31 0.15"}, "changes_of_bonds_with_those_moves": {"N#1–Hf#2": 0.92, "N#1–La#3": -0.57, "N#1–La#4": -0.51, "N#1–O#6": 0.19}, "isotopes_in_r²SCAN": [{"change": "¹⁵N in place of ¹⁴N at N#1", "wavenumber_cm⁻¹": 564, "shift_cm⁻¹": -3.6}], "by_method_cm⁻¹": {"r²SCAN": 568, "HSE06": 576, "PBEsol": 550, "RPBE": 553}, "methods'_range_as_%_of_their_mean": 4.6}], "light_atoms_in_r²SCAN": [{"atom": "N#1", "neighbours_Å": {"Hf#2": 2.017, "La#3": 2.421, "La#4": 2.442, "La#5": 2.627, "O#6": 2.837}, "principal_axes": [{"axis": "-0.02 -1.00 0.10", "force_constant_eV/Å²": 21.5, "own_wavenumber_cm⁻¹": 645, "quartiles_cm⁻¹": [570, 700, 700]}, {"axis": "-1.00 0.02 0.03", "force_constant_eV/Å²": 8.26, "own_wavenumber_cm⁻¹": 401, "quartiles_cm⁻¹": [350, 400, 480]}, {"axis": "0.03 0.10 0.99", "force_constant_eV/Å²": 5.08, "own_wavenumber_cm⁻¹": 314, "quartiles_cm⁻¹": [250, 280, 380]}]}], "bonds_by_method_Å": {"N#1–Hf#2": {"r²SCAN": 2.017, "HSE06": 2.009, "PBEsol": 2.028, "RPBE": 2.03}}, "host_crystal": {"primitive_cell_Å": ["3.9352 0.0000 0.0000", "-1.9676 3.4080 0.0000", "0.0000 0.0000 6.1270"], "supercell_matrices": {"70 sites": [[2, -1, 0], [-1, -3, -1], [1, 3, -1]]}}, "run_times": ["r²SCAN relaxation, force constants and local modes, in VASP, in the small cell (70 atoms): 6,935 s on 16 vCPUs (Intel Xeon).", "HSE06 relaxation and displacements, in VASP, in the small cell (70 atoms): 7,654 s on 32 vCPUs (Intel Xeon).", "PBEsol relaxation and displacements, in VASP, in the small cell (70 atoms): 2,586 s on 16 vCPUs (AMD EPYC).", "RPBE relaxation and displacements, in VASP, in the small cell, begun again by direct minimisation as density mixing had failed (70 atoms): 4,725 s on 16 vCPUs (AMD EPYC).", "r²SCAN single point at another spin, in VASP, in the small cell (70 atoms): 1,132 s on 16 vCPUs (AMD EPYC)."]}